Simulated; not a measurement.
{"material": "R3m NiS(11-20) on Pna2₁ MgSiN₂(010)", "family": "metals on semiconductors and insulators", "design": {"substrate": "MgSiN2", "film": "NiS", "fit": 1}, "method": "One abrupt interface between two stoichiometric slabs in vacuum, at 0 K, with the film strained to the substrate. Indices are on the axes of each space group's standard setting. Each crystal was relaxed beforehand in r²SCAN+rVV10 in VASP. The learned potential PET-MAD ranked its faces and endings, and with D3 chose the arrangement, and but for magnetic metals and some other magnets set the film's thinning and inner displacements and each slab's far face, which DFT holds as they are. r²SCAN+rVV10 in our DFT code (PAW, 480 eV, dipole correction) relaxed up to 6 Å on each side of the interface, and the same atoms of each slab alone, for up to three pairs of endings. The values are those of the pair whose joined cell has the lowest energy in that DFT, once their unlike far faces are allowed for. The joined cells have the same atoms, and what one far face costs more than another is taken from single points of the same method, on slabs as wide as one repeat of the ending, which have those far faces, as the potential relaxed them, under the same top. Band edges are those of the unstrained bulk crystals in HSE06, plus any spin–orbit shift, lined up by the atoms' potentials in each slab's middle, and followed to the interface along any field there.", "check_against_measurements": {"summary": "The barriers were compared with published measurements on 249 pairs, whatever face was measured and with a pair's two barriers related by its measured gap, and were 0.45 eV off for electrons and 0.53 for holes (root mean square), with the largest misses on wide gaps. Their differences between two substrates under one metal beat predicting none, though for electrons only narrowly without the gaps of over 5 eV, but those between two metals on one substrate didn't: they were 0.44 eV off against 0.38, though 70% of those measured at 0.2 eV or more had the right sign. The works were compared with those of 62 pairs, mostly from liquid drops on ceramics or glass and then raised by 28% (the median by which the solid metals' calculated surface energies exceed their liquids' measured surface tensions), and were 0.76 J/m² too high on average, most of all on nitrides, SiC and diamond, and their differences were worse than predicting none (1.04 against 0.54 J/m²). The dipole is unchecked. Where two metals' barriers were calculated to differ by 0.65 eV or more, the measured difference was typically a third of that, so a ranking of metals is the calculation's, and may not hold in real contacts. The 25 electron barriers that were calculated at 0.6 eV or less, with 1.5 eV or more for holes, were 0.5 eV too low on average. About a fifth of the library was added after this comparison: most of its magnets, ordered alloys and semimetals, every crystal of over 24 atoms, and those with Pr, Nd or a noble gas. Eleven electron barriers with those metals, seven of them Cr's, were then 0.77 eV off, or 0.43 without Cr on BN, which was 2.2 eV too low. Three more were stopped unfinished.", "properties": {"electron barrier": {"bar": "missed, with an error in a change of substrate of 0.63 eV, against a bar of 0.40 and 1.31 for predicting no change", "least_change_taken_as_resolved": "0.65 eV"}, "hole barrier": {"bar": "missed, with an error in a change of substrate of 0.80 eV, against a bar of 0.40 and 1.71 for predicting no change", "least_change_taken_as_resolved": "0.8 eV"}}, "failed": {"a barrier's change between two metals on one substrate": "an error of 0.44 eV, against a bar of 0.40 and 0.38 for predicting no change", "work of separation": "an error in a change of 1.04 J/m², against a bar of 0.45 and 0.54 for predicting no change"}}, "known_limit": "Against measurements of liquid metals on crystals with a gap, this method's works of separation did worse than predicting no change. They are those of ideal, clean faces, and can be many times the measured ones, above all on diamond, SiC and nitrides.", "warnings": ["Nothing tests how far the two crystals would react in time, or whether this interface could be grown. Other faces, endings or oxygen contents can give very different values."], "caution": "Some of these results are doubtful; see the notes after them.", "substrate": {"formula": "MgSiN2", "space_group": "Pna2_1", "lattice_lengths_A": [5.261, 6.445, 4.974], "face": "(010)", "cells_in_the_ending": 1, "outer_planes_before_relaxing": "MgSiN, N at 0.4 Å, MgSiN at 1.7 Å, N at 2.0 Å", "on_the_relaxed_bare_face": "each element's outermost atom lies at a depth of 0.0 Å for N, 0.2 Å for Mg and 0.5 Å for Si", "hse06_gap_eV": 5.59, "r2scan_rvv10_gap_without_spin_orbit_coupling_eV": 4.77, "spin_orbit_coupling_included": false, "bare_ionisation_energy_eV": 6.5, "bare_electron_affinity_eV": 0.91}, "film": {"formula": "NiS", "space_group": "R3m", "lattice_lengths_A": [9.471, 9.471, 3.118], "face": "(11-20)", "cells_in_the_ending": 1, "outer_planes_before_relaxing": "S, Ni at 0.3 Å, NiS at 1.6 Å, Ni at 2.8 Å", "on_the_relaxed_bare_face": "each element's outermost atom lies at a depth of 0.0 Å for S and 0.5 Å for Ni", "note": "The lattice lengths are the unstrained crystal's, and the bare levels the strained film's.", "bare_work_function_eV": 5.3}, "fit": "5 cells of NiS(11-20) on 3 of MgSiN₂(010), in 78.5 Å² and 234 atoms; the film is strained by −3.8% and −4.3% in the plane and +3.8% along its normal", "values": {"electron_barrier_eV": 3.7, "hole_barrier_eV": 1.89, "work_of_separation_J_per_m2": 1.15, "shortest_distance_across_A": 1.7, "interface_dipole_eV": 0.69}, "standard_errors": {}, "definitions": {"electron_barrier_eV": "The substrate's conduction edge less the Fermi level.", "hole_barrier_eV": "The Fermi level less the substrate's valence edge.", "work_of_separation_J_per_m2": "The energy to part the interface into two relaxed slabs, with the film still strained.", "shortest_distance_across_A": "The shortest distance between an atom of the substrate and one of the film.", "interface_dipole_eV": "How far joining raises the film's levels against the substrate's, from where a common vacuum level puts them."}, "search": ["the learned potential PET-MAD, with D3's dispersion, relaxed 96 placings of 6 pairs of endings, and has a work of separation of 1.31 J/m² for this one", "MgSiN₂ ends, before relaxing and in one cell of its face, in MgSiN, N at 0.4 Å, MgSiN at 1.7 Å, N at 2.0 Å", "NiS ends, before relaxing and in one cell of its face, in S, Ni at 0.3 Å, NiS at 1.6 Å, Ni at 2.8 Å"], "other_endings": ["in the same DFT with MgSiN₂ ending in another arrangement of the same planes and NiS ending in Ni, S at 0.3 Å, S at 1.9 Å, Ni at 2.2 Å, which ranks 0.10 J/m² behind: electron barrier 3.14 eV, hole barrier 2.44 eV, dipole +1.43 eV and work of separation 1.28 J/m², with a bare ionisation energy of 6.52 eV for MgSiN₂, a bare work function of 5.50 eV for NiS and S–N nearest across (its joined cell's furthest atom, of S, moved 0.97 Å; less sure, for a rearranged bare slab)", "in the same DFT with NiS ending in Ni, S at 0.3 Å, S at 1.9 Å, Ni at 2.2 Å, which ranks 0.11 J/m² behind: electron barrier 3.76 eV, hole barrier 1.82 eV, dipole +0.83 eV and work of separation 1.43 J/m², with a bare work function of 5.50 eV for NiS and Ni–N nearest across (its joined cell's furthest atom, of Ni, moved 0.87 Å; less sure, for a rearranged bare slab)"], "bonding": "shortest distance across 1.70 Å (S–N, the film's atom first); contacts within 1.17 times their covalent radii and 0.7 Å of both atoms' shortest: S–N 1.3 per nm² at 1.70 Å, Ni–N 2.5 per nm² at 1.88–2.01 Å, S–Si 1.3 per nm² at 2.18 Å, Ni–Si 2.5 per nm² at 2.52–2.58 Å, S–Mg 2.5 per nm² at 2.54–2.67 Å", "structure": {"cell_A": [[4.974, 5.261, 0.0], [-9.948, 5.261, 0.0], [0.0, 0.0, 48.0]], "symbols": "N Mg Si N N Si Mg N N Mg Si N N Si Mg N N Mg Si N N Si Mg N N Mg Si N N Si Mg N N Mg Si N N Si Mg N N Mg Si N N Si Mg N N Mg Si N N Si Mg N N Mg Si N N Si Mg N N Mg Si N N Si Mg N N Mg Si N N Si Mg N N Mg Si N N Si Mg N N Mg Si N N Si Mg N N Mg Si N N Si Mg N N Mg Si N N Si Mg N N Mg Si N N Si Mg N N Mg Si N N Si Mg N N Mg Si N N Si Mg N N Mg Si N N Si Mg N S Ni Ni S Ni S S Ni Ni S Ni S S Ni Ni S Ni S S Ni Ni S Ni S S Ni Ni S Ni S S Ni Ni S Ni S S Ni Ni S Ni S S Ni Ni S Ni S S Ni Ni S Ni S S Ni Ni S Ni S S Ni Ni S Ni S S Ni Ni S Ni S S Ni Ni S Ni S S Ni Ni S Ni S S Ni Ni S Ni S", "substrate_atoms": 144, "positions_from_the_learned_potential_A": [[-4.31, 8.15, 7.38], [-5.02, 4.76, 7.54], [-2.77, 8.4, 7.86], [-7.04, 4.68, 7.8], [-2.09, 7.31, 8.99], [-2.56, 5.63, 9.17], [-0.03, 7.44, 9.15], [-4.28, 5.52, 9.36], [-6.77, 5.02, 10.61], [-2.49, 8.34, 10.81], [-5.04, 4.89, 10.79], [-4.6, 8.46, 10.98], [-4.59, 5.84, 12.2], [-0.06, 7.52, 12.4], [-2.49, 5.7, 12.42], [-1.79, 7.63, 12.59], [-4.28, 8.15, 13.83], [-4.98, 4.82, 14.0], [-2.55, 8.26, 14.02], [-7.08, 4.69, 14.21], [-2.1, 7.32, 15.43], [-2.55, 5.63, 15.62], [-0.0, 7.45, 15.64], [-4.28, 5.52, 15.82], [-6.77, 5.0, 17.05], [-2.49, 8.33, 17.22], [-5.04, 4.89, 17.24], [-4.59, 8.46, 17.43], [-4.59, 5.83, 18.65], [-0.06, 7.52, 18.85], [-2.49, 5.7, 18.86], [-1.79, 7.63, 19.04], [-4.28, 8.15, 20.27], [-4.98, 4.82, 20.43], [-2.56, 8.27, 20.47], [-7.07, 4.68, 20.65], [-2.14, 7.34, 21.9], [-2.56, 5.65, 22.08], [-0.04, 7.48, 22.08], [-4.29, 5.49, 22.24], [-6.78, 4.99, 23.52], [-2.51, 8.31, 23.78], [-5.04, 4.93, 23.71], [-4.59, 8.52, 23.96], [-4.48, 5.92, 24.99], [-0.12, 7.42, 25.18], [-2.5, 5.69, 25.38], [-1.75, 7.56, 25.57], [0.67, 2.89, 7.38], [-5.02, 10.02, 7.54], [2.21, 3.14, 7.86], [2.91, 4.68, 7.8], [-7.06, 7.31, 8.99], [-7.53, 5.63, 9.17], [-5.01, 7.44, 9.15], [-9.26, 5.52, 9.36], [3.18, 5.02, 10.61], [2.48, 3.08, 10.81], [-5.04, 10.15, 10.79], [0.37, 3.2, 10.98], [0.38, 0.58, 12.2], [-5.04, 7.52, 12.4], [-7.46, 5.7, 12.42], [-6.77, 7.63, 12.59], [0.69, 2.89, 13.83], [-4.98, 10.08, 14.0], [2.42, 3.0, 14.02], [2.87, 4.69, 14.21], [-7.08, 7.32, 15.43], [-7.53, 5.63, 15.62], [-4.98, 7.45, 15.64], [-9.25, 5.52, 15.82], [3.18, 5.0, 17.05], [2.48, 3.07, 17.22], [-5.04, 10.15, 17.24], [0.38, 3.2, 17.43], [0.38, 0.57, 18.65], [-5.04, 7.52, 18.85], [-7.46, 5.7, 18.86], [-6.77, 7.63, 19.04], [0.69, 2.89, 20.27], [-4.99, 10.06, 20.43], [2.42, 2.99, 20.47], [2.86, 4.68, 20.65], [-7.07, 7.3, 21.87], [-7.52, 5.61, 22.08], [-4.95, 7.46, 22.11], [-9.26, 5.48, 22.22], [3.16, 5.0, 23.47], [2.46, 3.07, 23.64], [-5.06, 10.19, 23.67], [0.38, 3.26, 23.76], [0.35, 0.69, 24.96], [-5.15, 7.45, 25.22], [-7.62, 5.65, 25.34], [-6.84, 7.51, 25.4], [-4.31, 2.89, 7.38], [-0.05, 4.76, 7.54], [-2.77, 3.14, 7.86], [-2.06, 4.68, 7.8], [-2.09, 2.05, 8.99], [2.42, 5.63, 9.17], [-0.03, 2.17, 9.15], [0.69, 5.52, 9.36], [-1.8, 5.02, 10.61], [-2.49, 3.08, 10.81], [-0.07, 4.89, 10.79], [-4.6, 3.2, 10.98], [0.38, 5.84, 12.2], [-0.06, 2.26, 12.4], [2.48, 5.7, 12.42], [-1.79, 2.37, 12.59], [-4.28, 2.89, 13.83], [-0.0, 4.82, 14.0], [-2.55, 3.0, 14.02], [-2.1, 4.69, 14.21], [-2.1, 2.06, 15.43], [2.42, 5.63, 15.62], [-0.0, 2.19, 15.64], [0.69, 5.52, 15.82], [-1.79, 5.0, 17.05], [-2.49, 3.07, 17.22], [-0.06, 4.89, 17.24], [-4.59, 3.2, 17.43], [0.38, 5.83, 18.65], [-0.06, 2.26, 18.85], [2.48, 5.7, 18.86], [-1.79, 2.37, 19.04], [-4.28, 2.89, 20.27], [-0.01, 4.82, 20.43], [-2.55, 3.01, 20.46], [-2.11, 4.69, 20.66], [-2.1, 2.06, 21.85], [2.41, 5.64, 22.05], [-0.0, 2.16, 22.05], [0.68, 5.56, 22.2], [-1.78, 5.05, 23.5], [-2.54, 3.13, 23.55], [-0.05, 4.94, 23.64], [-4.58, 3.24, 23.92], [0.5, 5.87, 24.99], [-0.08, 2.29, 25.1], [2.5, 5.67, 25.34], [-1.82, 2.37, 25.31], [-2.46, 4.15, 40.62], [-2.0, 7.88, 40.07], [-3.88, 4.67, 38.86], [-3.52, 6.78, 38.92], [-1.92, 7.87, 37.53], [-2.46, 4.22, 37.22], [-4.46, 6.84, 35.62], [-2.92, 5.23, 35.26], [-2.9, 7.3, 33.95], [-1.49, 4.16, 33.95], [-2.92, 5.23, 32.65], [-4.45, 6.83, 32.25], [-2.56, 4.27, 30.7], [-2.01, 7.84, 30.19], [-3.93, 4.73, 29.09], [-3.48, 6.78, 28.65], [-1.79, 7.98, 27.51], [-2.36, 3.4, 26.54], [0.52, 4.15, 40.62], [-3.99, 2.62, 40.07], [-0.9, 4.67, 38.86], [-0.54, 6.78, 38.92], [-3.91, 2.61, 37.53], [0.53, 4.22, 37.22], [-1.47, 6.84, 35.62], [0.06, 5.23, 35.26], [0.08, 7.3, 33.95], [1.5, 4.16, 33.95], [0.06, 5.23, 32.65], [-1.48, 6.84, 32.26], [0.58, 4.27, 30.64], [-3.95, 2.6, 30.28], [-0.98, 4.76, 29.3], [-0.53, 6.79, 28.94], [-4.14, 2.62, 27.52], [0.64, 3.35, 26.85], [-5.45, 4.15, 40.62], [-4.98, 7.88, 40.07], [-6.87, 4.67, 38.86], [-6.51, 6.78, 38.92], [-4.91, 7.87, 37.53], [-5.44, 4.22, 37.22], [-7.44, 6.84, 35.62], [-5.91, 5.23, 35.26], [-5.89, 7.3, 33.95], [-4.47, 4.16, 33.95], [-5.91, 5.23, 32.65], [-7.43, 6.84, 32.28], [-5.51, 4.15, 30.72], [-4.81, 7.82, 30.21], [-6.82, 4.74, 29.04], [-6.48, 6.9, 28.94], [-4.92, 8.1, 27.57], [-5.31, 4.44, 27.42], [3.51, 4.15, 40.62], [-1.0, 2.62, 40.07], [2.09, 4.67, 38.86], [-2.53, 1.52, 38.92], [-0.93, 2.61, 37.53], [3.51, 4.22, 37.22], [1.51, 6.84, 35.62], [3.05, 5.23, 35.26], [-1.91, 2.04, 33.95], [-5.46, 9.42, 33.95], [3.04, 5.23, 32.65], [1.51, 6.84, 32.27], [3.57, 4.15, 30.71], [-1.03, 2.7, 30.56], [2.16, 4.68, 29.07], [-2.7, 1.54, 28.85], [-0.97, 2.6, 28.04], [3.64, 4.62, 27.43], [-3.46, 9.41, 40.62], [1.98, 2.62, 40.07], [-4.88, 9.93, 38.86], [0.46, 1.52, 38.92], [2.06, 2.61, 37.53], [-3.45, 9.48, 37.22], [-0.48, 1.58, 35.62], [-8.89, 5.23, 35.26], [1.08, 2.04, 33.95], [-7.45, 4.16, 33.95], [-8.89, 5.23, 32.65], [-0.48, 1.6, 32.35], [-3.44, 9.48, 30.68], [2.07, 2.62, 30.29], [-4.83, 10.04, 29.08], [0.35, 1.6, 29.37], [-7.28, 7.99, 27.19], [-3.3, 9.57, 27.37]], "relaxed_positions_A": [[-4.31, 8.15, 7.38], [-5.02, 4.76, 7.54], [-2.77, 8.4, 7.86], [-7.04, 4.68, 7.8], [-2.09, 7.31, 8.99], [-2.56, 5.63, 9.17], [-0.03, 7.44, 9.15], [-4.28, 5.52, 9.36], [-6.77, 5.02, 10.61], [-2.49, 8.34, 10.81], [-5.04, 4.89, 10.79], [-4.6, 8.46, 10.98], [-4.59, 5.84, 12.2], [-0.06, 7.52, 12.4], [-2.49, 5.7, 12.42], [-1.79, 7.63, 12.59], [-4.28, 8.15, 13.83], [-4.98, 4.82, 14.0], [-2.55, 8.26, 14.02], [-7.08, 4.69, 14.21], [-2.1, 7.32, 15.43], [-2.55, 5.63, 15.62], [-0.0, 7.45, 15.64], [-4.28, 5.52, 15.82], [-6.77, 5.0, 17.05], [-2.49, 8.33, 17.22], [-5.04, 4.89, 17.24], [-4.59, 8.46, 17.43], [-4.59, 5.83, 18.65], [-0.06, 7.52, 18.85], [-2.49, 5.7, 18.86], [-1.79, 7.63, 19.04], [-4.28, 8.15, 20.27], [-4.98, 4.82, 20.44], [-2.55, 8.27, 20.47], [-7.07, 4.68, 20.66], [-2.14, 7.34, 21.91], [-2.57, 5.65, 22.08], [-0.04, 7.48, 22.09], [-4.3, 5.49, 22.25], [-6.78, 4.98, 23.53], [-2.51, 8.3, 23.8], [-5.05, 4.93, 23.72], [-4.59, 8.53, 23.98], [-4.49, 5.93, 25.0], [-0.11, 7.43, 25.2], [-2.52, 5.71, 25.4], [-1.75, 7.57, 25.61], [0.67, 2.89, 7.38], [-5.02, 10.02, 7.54], [2.21, 3.14, 7.86], [2.91, 4.68, 7.8], [-7.06, 7.31, 8.99], [-7.53, 5.63, 9.17], [-5.01, 7.44, 9.15], [-9.26, 5.52, 9.36], [3.18, 5.02, 10.61], [2.48, 3.08, 10.81], [-5.04, 10.15, 10.79], [0.37, 3.2, 10.98], [0.38, 0.58, 12.2], [-5.04, 7.52, 12.4], [-7.46, 5.7, 12.42], [-6.77, 7.63, 12.59], [0.69, 2.89, 13.83], [-4.98, 10.08, 14.0], [2.42, 3.0, 14.02], [2.87, 4.69, 14.21], [-7.08, 7.32, 15.43], [-7.53, 5.63, 15.62], [-4.98, 7.45, 15.64], [-9.25, 5.52, 15.82], [3.18, 5.0, 17.05], [2.48, 3.07, 17.22], [-5.04, 10.15, 17.24], [0.38, 3.2, 17.43], [0.38, 0.57, 18.65], [-5.04, 7.52, 18.85], [-7.46, 5.7, 18.86], [-6.77, 7.63, 19.04], [0.69, 2.89, 20.27], [-4.99, 10.07, 20.43], [2.42, 2.99, 20.47], [2.86, 4.68, 20.66], [-7.07, 7.3, 21.88], [-7.53, 5.61, 22.08], [-4.95, 7.46, 22.11], [-9.26, 5.48, 22.23], [3.15, 4.99, 23.48], [2.44, 3.07, 23.64], [-5.07, 10.19, 23.68], [0.37, 3.26, 23.78], [0.34, 0.69, 24.98], [-5.16, 7.46, 25.23], [-7.63, 5.64, 25.33], [-6.86, 7.51, 25.37], [-4.31, 2.89, 7.38], [-0.05, 4.76, 7.54], [-2.77, 3.14, 7.86], [-2.06, 4.68, 7.8], [-2.09, 2.05, 8.99], [2.42, 5.63, 9.17], [-0.03, 2.17, 9.15], [0.69, 5.52, 9.36], [-1.8, 5.02, 10.61], [-2.49, 3.08, 10.81], [-0.07, 4.89, 10.79], [-4.6, 3.2, 10.98], [0.38, 5.84, 12.2], [-0.06, 2.26, 12.4], [2.48, 5.7, 12.42], [-1.79, 2.37, 12.59], [-4.28, 2.89, 13.83], [-0.0, 4.82, 14.0], [-2.55, 3.0, 14.02], [-2.1, 4.69, 14.21], [-2.1, 2.06, 15.43], [2.42, 5.63, 15.62], [-0.0, 2.19, 15.64], [0.69, 5.52, 15.82], [-1.79, 5.0, 17.05], [-2.49, 3.07, 17.22], [-0.06, 4.89, 17.24], [-4.59, 3.2, 17.43], [0.38, 5.83, 18.65], [-0.06, 2.26, 18.85], [2.48, 5.7, 18.86], [-1.79, 2.37, 19.04], [-4.28, 2.89, 20.27], [-0.01, 4.82, 20.44], [-2.55, 3.01, 20.46], [-2.11, 4.7, 20.67], [-2.1, 2.06, 21.86], [2.4, 5.64, 22.06], [-0.01, 2.16, 22.05], [0.67, 5.56, 22.21], [-1.79, 5.05, 23.52], [-2.53, 3.12, 23.58], [-0.06, 4.95, 23.65], [-4.59, 3.25, 23.94], [0.5, 5.88, 25.0], [-0.09, 2.3, 25.12], [2.51, 5.66, 25.35], [-1.83, 2.36, 25.34], [-2.41, 4.14, 40.65], [-1.94, 7.87, 40.1], [-3.83, 4.66, 38.89], [-3.47, 6.77, 38.95], [-1.87, 7.86, 37.56], [-2.4, 4.22, 37.25], [-4.4, 6.83, 35.64], [-2.87, 5.22, 35.28], [-2.85, 7.29, 33.98], [-1.43, 4.15, 33.98], [-2.87, 5.22, 32.68], [-4.39, 6.82, 32.28], [-2.5, 4.2, 30.77], [-1.98, 7.86, 30.25], [-3.83, 4.71, 29.13], [-3.45, 6.77, 28.66], [-1.75, 8.0, 27.57], [-2.38, 3.4, 26.57], [0.58, 4.14, 40.65], [-3.93, 2.61, 40.1], [-0.84, 4.66, 38.89], [-0.48, 6.77, 38.95], [-3.86, 2.6, 37.56], [0.58, 4.22, 37.25], [-1.42, 6.83, 35.64], [0.12, 5.22, 35.28], [0.14, 7.29, 33.98], [1.55, 4.15, 33.98], [0.12, 5.22, 32.68], [-1.42, 6.84, 32.29], [0.59, 4.29, 30.65], [-3.91, 2.59, 30.3], [-1.02, 4.73, 29.3], [-0.54, 6.77, 29.01], [-4.16, 2.63, 27.57], [0.65, 3.35, 26.88], [-5.39, 4.14, 40.65], [-4.93, 7.87, 40.1], [-6.81, 4.66, 38.89], [-6.45, 6.77, 38.95], [-4.85, 7.86, 37.56], [-5.39, 4.22, 37.25], [-7.39, 6.83, 35.64], [-5.85, 5.22, 35.28], [-5.83, 7.29, 33.98], [-4.41, 4.15, 33.98], [-5.85, 5.22, 32.68], [-7.38, 6.84, 32.31], [-5.46, 4.16, 30.74], [-4.77, 7.82, 30.29], [-6.81, 4.73, 29.08], [-6.45, 6.91, 29.02], [-4.91, 8.09, 27.66], [-5.27, 4.48, 27.49], [3.56, 4.14, 40.65], [-0.95, 2.61, 40.1], [2.14, 4.66, 38.89], [-2.47, 1.51, 38.95], [-0.87, 2.6, 37.56], [3.57, 4.22, 37.25], [1.57, 6.83, 35.64], [3.1, 5.22, 35.28], [-1.85, 2.03, 33.98], [-5.41, 9.41, 33.98], [3.1, 5.22, 32.68], [1.57, 6.82, 32.3], [3.59, 4.14, 30.76], [-0.93, 2.7, 30.61], [2.17, 4.68, 29.15], [-2.72, 1.51, 28.8], [-0.97, 2.59, 28.05], [3.65, 4.58, 27.51], [-3.4, 9.4, 40.65], [2.03, 2.61, 40.1], [-4.82, 9.92, 38.89], [0.51, 1.51, 38.95], [2.11, 2.6, 37.56], [-3.4, 9.48, 37.25], [-0.42, 1.57, 35.64], [-8.84, 5.22, 35.28], [1.13, 2.03, 33.98], [-7.4, 4.15, 33.98], [-8.84, 5.22, 32.68], [-0.42, 1.59, 32.39], [-3.41, 9.5, 30.72], [2.07, 2.63, 30.35], [-4.82, 10.03, 29.15], [0.38, 1.59, 29.35], [-7.24, 7.91, 27.17], [-3.29, 9.57, 27.4]], "largest_force_eV_per_A": 0.061}, "notes_on_the_results": {"warnings": ["The crystals have begun to react or mix, and the values include that. These atoms have lost at least half of their shortest bonds to their own crystal, and are bonded to the other: 1 S of NiS (from Ni to N) and 1 S of NiS (from Ni to Si).", "The comparison with measurements ranked the pairs of endings by their works of separation less the learned potential's costs of cutting their faces, and wasn't repeated with this ranking."]}, "run_times": ["structure search with the learned potential PET-MAD and D3 (234 atoms): 1,313 s on 16 vCPUs (AMD EPYC).", "r²SCAN+rVV10 potentials and edges of a bulk crystal in our DFT code (16 atoms): 6 s on 16 vCPUs (AMD EPYC).", "HSE06 band edges of a bulk crystal in our DFT code (16 atoms): 16 s on 16 vCPUs (AMD EPYC).", "r²SCAN+rVV10 relaxation of a slab in our DFT code, 7 runs (90 to 234 atoms): 71 to 1,141 s each on 16 vCPUs (AMD EPYC, Intel Xeon).", "r²SCAN+rVV10 single point of a slab in our DFT code, 3 runs (234 atoms): 376 to 459 s each on 60 vCPUs (Intel Xeon).", "r²SCAN+rVV10 single point of a slab in our DFT code, 4 runs (90 to 144 atoms): 145 to 459 s each on 16 vCPUs (AMD EPYC, Intel Xeon).", "r²SCAN+rVV10 single points of two or three slabs that differ in their far faces, for the ranking, in our DFT code, 2 runs (18 to 64 atoms): 62 to 144 s each on 16 vCPUs (Intel Xeon).", "HSE06 band edges of MgSiN₂, at listed points and over the zone, in our DFT code (16 atoms): 18 s on 16 vCPUs (AMD EPYC)."]}